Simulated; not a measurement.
{"formula": "Gd(HF)(BF4)2F", "space_group": "P2_1/m", "property": "relaxed structure and formation energy", "method": {"name": "r²SCAN", "program": "dft", "known_error": "On oxides and halides in our tests, it missed measured formation enthalpies by 0.07 eV per atom and volumes by 1% on average. Its competing phases and elements may have used any of our builds. Put on one zero, their energies agreed within 0.13 meV per atom in nine of ten, but about one magnetic run in fifty ended in another state."}, "notes": ["A learned potential took the relaxation's first steps, and DFT finished it. No distortion of lower symmetry was looked for, except any that an order of spins or orbitals brings, so the crystal may be unstable against one.", "The hull is built from a list of measured and predicted phases of these elements, in the same method. Most of those were relaxed by a learned potential and then loosely by DFT, which in a few left the potential's cell as it was.", "A label such as B1 counts that element's sites, in the structure's order.", "Our list of phases has no other structure of this formula, so none was compared.", "The gap of a halide in r²SCAN is typically 25 to 35% too narrow, by our tests.", "r²SCAN can choose the wrong magnetic order, or give one to a crystal that really has none."], "caution": "Some of these results are doubtful; see the notes after them.", "values": {"formation_energy_eV_per_atom": -3.257, "energy_above_hull_meV_per_atom": 0, "cohesive_energy_eV_per_atom": 5.22, "band_gap_eV": 6.1, "gap_is_direct": true, "least_direct_gap_eV": 6.1, "density_g_per_cm3": 3.81, "volume_Å3_per_atom": 11.5, "magnetic_order": "antiferromagnetic", "kind_of_order_is_decided_in_this_method": false, "net_moment_μB_per_formula_unit": 0.0, "dimensions_of_bonding": 3, "is_polar": false, "nearest_neighbours_Å": {"H–F": 0.96, "B–F": 1.36, "Gd–F": 2.19}, "neighbours": {"Gd": "9 F at 2.19 to 2.48 Å", "B1 and B2": "4 F at 1.36 to 1.42 Å", "H": "1 F at 0.96 Å, facing 1 F at 1.49 Å (F–H···F 176°)", "F1": "2 Gd at 2.19 Å (180° apart)", "F2, F4, F7 and F8": "1 B at 1.40 to 1.42 Å and 1 Gd at 2.38 to 2.48 Å", "F3 and F5": "1 B at 1.36 to 1.39 Å", "F6": "1 H at 0.96 Å and 1 Gd at 2.43 Å"}, "lowest_mixture_of_other_formulas": [{"formula": "Gd(BF4)3", "space_group": "P6_3/m", "share_of_atoms": 0.762, "formation_energy_eV_per_atom": -3.401, "structure_is_by_analogy": true}, {"formula": "HF", "space_group": "Cmc2_1", "share_of_atoms": 0.143, "formation_energy_eV_per_atom": -1.647, "structure_is_from": "our own calculations"}, {"formula": "GdF3", "space_group": "Pnma", "share_of_atoms": 0.095, "formation_energy_eV_per_atom": -4.412, "structure_is_by_analogy": true}], "energy_above_that_mixture_meV_per_atom": -10}, "structure": {"cell": {"a": 7.03, "b": 5.759, "c": 8.648, "beta": 113.12}, "sites": [["Gd", "2e", 0.2307, 0.25, 0.1553], ["B", "2e", 0.4223, 0.25, 0.8107], ["B", "2e", 0.7399, 0.25, 0.5499], ["H", "2e", 0.9417, 0.25, 0.3559], ["F", "2a", 0, 0, 0], ["F", "2e", 0.2761, 0.25, 0.8852], ["F", "2e", 0.3311, 0.25, 0.6405], ["F", "2e", 0.5692, 0.25, 0.3966], ["F", "2e", 0.9212, 0.25, 0.5211], ["F", "2e", 0.9437, 0.25, 0.2453], ["F", "4f", 0.2642, 0.5521, 0.3566], ["F", "4f", 0.4488, 0.5516, 0.1304]], "relaxed_in": "r²SCAN", "before_relaxation": {"source": "a guess, made by putting other elements into another crystal's structure, and relaxing or resizing it with learned potentials", "space_group": "P2_1/m", "cell": {"a": 7.043, "b": 5.811, "c": 8.725, "beta": 112.68}, "sites": [["Gd", "2e", 0.2266, 0.25, 0.1565], ["B", "2e", 0.428, 0.25, 0.8153], ["B", "2e", 0.7309, 0.25, 0.5485], ["H", "2e", 0.9442, 0.25, 0.3618], ["F", "2a", 0, 0, 0], ["F", "2e", 0.2902, 0.25, 0.8981], ["F", "2e", 0.3232, 0.25, 0.6474], ["F", "2e", 0.5543, 0.25, 0.4016], ["F", "2e", 0.9074, 0.25, 0.5112], ["F", "2e", 0.9501, 0.25, 0.252], ["F", "4f", 0.2645, 0.5532, 0.3566], ["F", "4f", 0.4413, 0.5538, 0.1321]]}}, "notes_on_the_results": {"notes": ["The lowest orders that were compared lie within 1 meV per magnetic atom of each other, so in this method the crystal would order only below about 10 K, if at all, unless other pairs of spins couple more strongly.", "Through its 9 F, Gd shares corners with 2 Gd and 6 B. Through its 4 F, each B shares corners with 3 Gd.", "The formation energy is relative to ferromagnetic hcp Gd, α-rhombohedral B, H₂ molecules and F₂ molecules.", "The magnetic order is undecided, since the lowest states are too close to rank with confidence.", "The gap depends on the order: in r²SCAN and on the same k-points, another state, with a net moment of 7.0 μB per formula unit, has a gap that is 0.08 eV narrower.", "The band gap is direct, at the zone-boundary point k = (0, 0, 0.5). The conduction bands are as low at the zone-boundary point k = (0.5, 0, 0), to within 0.01 eV. Here k is in the reciprocal axes of the conventional cell."]}, "run_times": {"relaxation_and_ground_state": ["The learned potential PET-OMat, first guess at the structure, which DFT may not use (28 atoms): 12 s on 4 vCPUs (AMD EPYC).", "r²SCAN single point, 11 runs (spin-polarised): from 5 s (56 atoms, 12 k-points, light settings) to 22 s (28 atoms, 144 k-points) on 16 vCPUs, summing to 1.9 min.", "r²SCAN single point, 4 runs (28 atoms, 24 k-points, spin-polarised, light settings): 31 to 38 s each on 4 vCPUs (Intel Xeon), summing to 2.2 min.", "r²SCAN relaxation (28 atoms, 36 k-points, spin-polarised, 7 steps): 13 s on 16 vCPUs (AMD EPYC).", "r²SCAN single point with band energies, 2 runs (28 atoms, 144 k-points, spin-polarised): 32 s (bands at 76 k-points) and 36 s (bands at 39 k-points) on 16 vCPUs (AMD EPYC).", "Together these used 61 vCPU-minutes."]}}